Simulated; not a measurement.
{"material": "F-43m GaAs(110) on Pnma YScO₃(001)", "family": "junctions of semiconductors and insulators", "design": {"substrate": "YScO3", "film": "GaAs", "fit": 1}, "method": "One abrupt interface between two stoichiometric slabs in vacuum, at 0 K, with the film strained to the substrate. Indices are on the axes of each space group's standard setting. Each crystal was relaxed beforehand in r²SCAN+rVV10 in VASP. The learned potential PET-MAD ranked its faces and endings, and with D3 chose the arrangement, and but for magnetic metals and some other magnets set the film's thinning and inner displacements and each slab's far face, which DFT holds as they are. r²SCAN+rVV10 in our DFT code (PAW, 480 eV, dipole correction) relaxed up to 6 Å on each side of the interface, and the same atoms of each slab alone, for up to three pairs of endings. The values are those of the pair with the highest work of separation less the cost of its two cuts, which is the potential's less what the bare slabs gain in DFT. Band edges are those of the unstrained bulk crystals in HSE06, plus any spin–orbit shift from r²SCAN in VASP, lined up by the atoms' potentials in each slab's middle, and followed to the interface along any field there.", "check_against_measurements": {"summary": "The valence offsets were compared with published measurements on 103 pairs, whatever face was measured, and the conduction offsets on 40, many of them derived from measured gaps. They were 0.91 and 0.93 eV off (root mean square). Half of the valence offsets were within 0.38 eV, but 19 missed by over 1 eV, and the worst by 3.9 eV. Sorted afterwards, those with a face that is said to be made neutral by a partly filled plane, or with a warning of a field, did no better than predicting no change, and those with a gap of over 6 eV were about 1.2 eV off. The work and the dipole are unchecked. About a fifth of the library was added after this comparison: most of its magnets, ordered alloys and semimetals, every crystal of over 24 atoms, and those with Pr, Nd or a noble gas.", "properties": {"valence offset": {"bar": "missed, with a mean error in a change of 0.92 eV, against a bar of 0.35 and 1.76 for predicting no change", "least_change_taken_as_resolved": "0.95 eV"}, "conduction offset": {"bar": "missed, with a mean error in a change of 0.70 eV, against a bar of 0.35 and 1.42 for predicting no change", "least_change_taken_as_resolved": "0.95 eV"}}}, "known_limit": "Our DFT code often warns that a k-mesh, which is shifted off Γ, lacks the crystal's symmetry. For 107 bulk crystals with that warning, the HSE06 gaps were within 0.1 eV of VASP's. Its effect on the slabs is untested.", "warnings": ["Nothing tests how far the two crystals would react in time, or whether this interface could be grown. Other faces, endings or oxygen contents can give very different values."], "substrate": {"formula": "YScO3", "space_group": "Pnma", "lattice_lengths_A": [5.715, 7.888, 5.417], "face": "(001)", "cells_in_the_ending": 1, "outer_planes_before_relaxing": "O₂, O at 0.3 Å, Y₂Sc₂ at 1.0 Å, O at 1.7 Å", "on_the_relaxed_bare_face": "each element's outermost atom lies at a depth of 0.0 Å for O, 0.7 Å for Y and 0.8 Å for Sc", "hse06_gap_eV": 6.3, "r2scan_rvv10_gap_without_spin_orbit_coupling_eV": 5.03, "spin_orbit_coupling_included": true, "bare_ionisation_energy_eV": 6.72, "bare_electron_affinity_eV": 0.42}, "film": {"formula": "GaAs", "space_group": "F-43m", "lattice_lengths_A": [5.65, 5.65, 5.65], "face": "(110)", "cells_in_the_ending": 1, "outer_planes_before_relaxing": "GaAs, GaAs at 2.0 Å", "on_the_relaxed_bare_face": "each element's outermost atom lies at a depth of 0.0 Å for As and 0.7 Å for Ga", "note": "The lattice lengths are the unstrained crystal's, and the bare levels the strained film's.", "hse06_gap_eV": 1.31, "r2scan_rvv10_gap_without_spin_orbit_coupling_eV": 1.02, "spin_orbit_coupling_included": true, "bare_ionisation_energy_eV": 5.16, "bare_electron_affinity_eV": 3.85}, "fit": "2 cells of GaAs(110) on 1 of YScO₃(001), with [001] along [100], in 45.1 Å² and 118 atoms; the film is strained by +1.1% and −1.3% in the plane and −0.1% along its normal", "values": {"valence_offset_eV": 2.65, "conduction_offset_eV": -2.34, "work_of_separation_J_per_m2": 1.45, "shortest_distance_across_A": 1.93, "interface_dipole_eV": 1.09, "alignment": "straddling (type I), with the lower conduction edge in GaAs and the higher valence edge in GaAs"}, "standard_errors": {}, "definitions": {"valence_offset_eV": "The film's valence edge less the substrate's.", "conduction_offset_eV": "The film's conduction edge less the substrate's.", "work_of_separation_J_per_m2": "The energy to part the interface into two relaxed slabs, with the film still strained.", "shortest_distance_across_A": "The shortest distance between an atom of the substrate and one of the film.", "interface_dipole_eV": "How far joining raises the film's levels against the substrate's, from where a common vacuum level puts them."}, "search": ["the learned potential PET-MAD, with D3's dispersion, relaxed 32 placings, and has a work of separation of 1.47 J/m² for this one", "YScO₃ ends, before relaxing and in one cell of its face, in O₂, O at 0.3 Å, Y₂Sc₂ at 1.0 Å, O at 1.7 Å", "GaAs ends, before relaxing and in one cell of its face, in GaAs, GaAs at 2.0 Å"], "other_endings": [], "bonding": "shortest distance across 1.93 Å (Ga–O, the film's atom first); contacts within 1.17 times their covalent radii and 0.7 Å of both atoms' shortest: Ga–O 4.4 per nm² at 1.93 Å, As–Y 4.4 per nm² at 2.86–2.90 Å", "structure": {"cell_A": [[5.715, 0.0, 0.0], [0.0, 7.888, 0.0], [0.0, 0.0, 56.0]], "symbols": "O O O Y Sc Sc Y O O O O O O Y Sc Sc Y O O O O O O Y Sc Sc Y O O O O O O Y Sc Sc Y O O O O O O Y Sc Sc Y O O O O O O Y Sc Sc Y O O O O O O Y Sc Sc Y O O O Ga As Ga As Ga As Ga As Ga As Ga As Ga As Ga As Ga As Ga As Ga As Ga As Ga As Ga As Ga As Ga As Ga As Ga As Ga As Ga As Ga As Ga As Ga As Ga As", "substrate_atoms": 70, "positions_from_the_learned_potential_A": [[2.09, 3.76, 7.09], [2.09, 0.18, 7.1], [0.33, 5.92, 7.36], [3.08, 1.97, 7.83], [0.22, 7.85, 7.88], [0.22, 3.98, 7.88], [2.61, 5.92, 7.86], [5.35, 1.97, 8.13], [4.06, 4.49, 8.95], [4.07, 7.34, 8.95], [1.08, 4.36, 9.64], [1.09, 7.46, 9.64], [2.53, 1.97, 9.91], [5.36, 5.91, 10.42], [2.9, 7.87, 10.59], [2.9, 3.96, 10.58], [0.38, 1.97, 10.69], [3.2, 5.92, 11.29], [4.61, 3.38, 11.62], [4.61, 0.57, 11.62], [1.76, 3.41, 12.26], [1.76, 0.53, 12.26], [0.33, 5.92, 12.58], [3.22, 1.97, 13.18], [0.0, 0.0, 13.28], [0.0, 3.94, 13.28], [2.49, 5.92, 13.38], [5.39, 1.97, 13.98], [3.96, 4.48, 14.31], [3.96, 7.36, 14.31], [1.1, 4.48, 14.97], [1.1, 7.36, 14.97], [2.53, 1.97, 15.29], [5.35, 5.92, 15.89], [2.86, 0.0, 15.99], [2.86, 3.94, 15.99], [0.36, 1.97, 16.09], [3.18, 5.92, 16.69], [4.61, 3.41, 17.02], [4.61, 0.53, 17.02], [1.76, 3.41, 17.67], [1.76, 0.53, 17.67], [0.33, 5.92, 18.0], [3.22, 1.97, 18.6], [0.0, 0.0, 18.7], [0.0, 3.94, 18.7], [2.49, 5.92, 18.8], [5.39, 1.97, 19.4], [3.96, 4.48, 19.72], [3.96, 7.36, 19.72], [1.13, 4.48, 20.36], [1.13, 7.35, 20.36], [2.52, 1.97, 20.76], [5.36, 5.92, 21.32], [2.86, 0.0, 21.38], [2.85, 3.94, 21.38], [0.33, 1.97, 21.55], [3.16, 5.92, 22.03], [4.72, 3.64, 22.3], [4.72, 0.31, 22.31], [1.77, 3.48, 23.16], [1.77, 0.46, 23.16], [0.34, 5.92, 23.52], [3.07, 1.97, 24.18], [5.62, 0.02, 24.08], [5.62, 3.93, 24.08], [2.59, 5.92, 24.07], [5.26, 1.97, 24.33], [3.8, 4.23, 25.06], [3.8, 7.6, 25.06], [5.64, 5.91, 48.23], [4.44, 3.94, 48.91], [3.21, 3.94, 46.76], [1.77, 5.91, 46.66], [0.32, 5.92, 44.67], [4.59, 3.95, 44.7], [3.19, 3.95, 42.69], [1.76, 5.92, 42.69], [0.34, 5.92, 40.69], [4.62, 3.95, 40.69], [3.19, 3.95, 38.7], [1.76, 5.92, 38.7], [0.34, 5.92, 36.7], [4.62, 3.95, 36.7], [3.19, 3.95, 34.71], [1.76, 5.92, 34.71], [0.34, 5.92, 32.71], [4.62, 3.95, 32.71], [3.2, 3.92, 30.71], [1.79, 5.92, 30.76], [0.32, 5.91, 28.83], [4.64, 3.95, 28.73], [3.1, 4.04, 26.84], [1.51, 5.91, 26.75], [5.64, 1.97, 48.23], [4.44, 7.88, 48.91], [3.21, 7.89, 46.76], [1.77, 1.97, 46.66], [0.32, 1.97, 44.67], [4.59, 0.0, 44.7], [3.19, 0.0, 42.69], [1.76, 1.97, 42.69], [0.34, 1.97, 40.69], [4.62, 0.0, 40.69], [3.19, 0.0, 38.7], [1.76, 1.97, 38.7], [0.34, 1.97, 36.7], [4.62, 0.0, 36.7], [3.19, 0.0, 34.71], [1.76, 1.97, 34.71], [0.34, 1.97, 32.71], [4.62, 0.0, 32.71], [3.2, 0.02, 30.71], [1.74, 1.97, 30.71], [0.35, 1.97, 28.68], [4.64, 7.88, 28.73], [3.1, 7.79, 26.84], [1.76, 1.97, 26.69]], "relaxed_positions_A": [[2.09, 3.76, 7.09], [2.09, 0.18, 7.1], [0.33, 5.92, 7.36], [3.08, 1.97, 7.83], [0.22, 7.85, 7.88], [0.22, 3.98, 7.88], [2.61, 5.92, 7.86], [5.35, 1.97, 8.13], [4.06, 4.49, 8.95], [4.07, 7.34, 8.95], [1.08, 4.36, 9.64], [1.09, 7.46, 9.64], [2.53, 1.97, 9.91], [5.36, 5.91, 10.42], [2.9, 7.87, 10.59], [2.9, 3.96, 10.58], [0.38, 1.97, 10.69], [3.2, 5.92, 11.29], [4.61, 3.38, 11.62], [4.61, 0.57, 11.62], [1.76, 3.41, 12.26], [1.76, 0.53, 12.26], [0.33, 5.92, 12.58], [3.22, 1.97, 13.18], [0.0, 0.0, 13.28], [0.0, 3.94, 13.28], [2.49, 5.92, 13.38], [5.39, 1.97, 13.98], [3.96, 4.48, 14.31], [3.96, 7.36, 14.31], [1.1, 4.48, 14.97], [1.1, 7.36, 14.97], [2.53, 1.97, 15.29], [5.35, 5.92, 15.89], [2.86, 0.0, 15.99], [2.86, 3.94, 15.99], [0.36, 1.97, 16.09], [3.18, 5.92, 16.69], [4.61, 3.41, 17.02], [4.61, 0.53, 17.02], [1.76, 3.41, 17.67], [1.76, 0.53, 17.67], [0.33, 5.92, 18.0], [3.22, 1.97, 18.6], [0.0, 0.0, 18.7], [0.0, 3.94, 18.7], [2.49, 5.92, 18.8], [5.39, 1.97, 19.4], [3.96, 4.48, 19.72], [3.96, 7.36, 19.72], [1.14, 4.49, 20.35], [1.14, 7.34, 20.35], [2.53, 1.97, 20.76], [5.36, 5.92, 21.32], [2.85, 0.0, 21.37], [2.85, 3.94, 21.37], [0.33, 1.97, 21.58], [3.15, 5.92, 22.03], [4.73, 3.67, 22.29], [4.73, 0.27, 22.29], [1.78, 3.49, 23.16], [1.78, 0.45, 23.16], [0.35, 5.92, 23.52], [3.09, 1.97, 24.18], [5.63, 0.01, 24.09], [5.63, 3.94, 24.09], [2.61, 5.92, 24.07], [5.28, 1.97, 24.23], [3.81, 4.21, 25.06], [3.81, 7.62, 25.06], [5.62, 5.91, 48.24], [4.41, 3.93, 48.91], [3.18, 3.94, 46.77], [1.74, 5.91, 46.67], [0.3, 5.91, 44.67], [4.56, 3.94, 44.7], [3.17, 3.94, 42.69], [1.73, 5.91, 42.69], [0.31, 5.91, 40.7], [4.59, 3.94, 40.7], [3.17, 3.94, 38.7], [1.73, 5.91, 38.7], [0.31, 5.91, 36.71], [4.59, 3.94, 36.71], [3.17, 3.94, 34.71], [1.73, 5.91, 34.71], [0.31, 5.91, 32.72], [4.59, 3.94, 32.72], [3.17, 3.92, 30.72], [1.76, 5.91, 30.75], [0.28, 5.91, 28.83], [4.6, 3.95, 28.73], [3.06, 4.04, 26.83], [1.47, 5.91, 26.74], [5.62, 1.96, 48.24], [4.41, 7.88, 48.91], [3.18, 7.88, 46.77], [1.74, 1.97, 46.67], [0.3, 1.97, 44.67], [4.56, -0.0, 44.7], [3.17, -0.0, 42.69], [1.73, 1.97, 42.69], [0.31, 1.97, 40.7], [4.59, -0.0, 40.7], [3.17, -0.0, 38.7], [1.73, 1.97, 38.7], [0.31, 1.97, 36.71], [4.59, -0.0, 36.71], [3.17, -0.0, 34.71], [1.73, 1.97, 34.71], [0.31, 1.97, 32.72], [4.59, -0.0, 32.72], [3.17, 0.02, 30.72], [1.71, 1.97, 30.71], [0.32, 1.97, 28.69], [4.6, 7.88, 28.73], [3.06, 7.79, 26.83], [1.7, 1.97, 26.68]], "largest_force_eV_per_A": 0.06}, "run_times": ["structure search with the learned potential PET-MAD and D3 (118 atoms): 219 s on 16 vCPUs (AMD EPYC).", "r²SCAN+rVV10 potentials and edges of a bulk crystal in our DFT code, 2 runs (2 to 20 atoms): 9 to 13 s each on 16 vCPUs (AMD EPYC, Intel Xeon).", "HSE06 band edges of a bulk crystal in our DFT code (20 atoms): 14 s on 60 vCPUs (AMD EPYC).", "HSE06 band edges of a bulk crystal in our DFT code (2 atoms): 11 s on 16 vCPUs (Intel Xeon).", "r²SCAN+rVV10 relaxation of a slab in our DFT code, 3 runs (48 to 118 atoms): 37 to 297 s each on 16 vCPUs (AMD EPYC).", "r²SCAN+rVV10 single point of a slab in our DFT code, 3 runs (48 to 118 atoms): 36 to 174 s each on 16 vCPUs (AMD EPYC)."]}